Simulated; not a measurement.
{"material": "P-3m1 ZrS₂(0001) on P-3m1 SrMg₂N₂(0001)", "family": "junctions of semiconductors and insulators", "design": {"substrate": "SrMg2N2", "film": "ZrS2", "fit": 1}, "method": "One abrupt interface between two stoichiometric slabs in vacuum, at 0 K, with the film strained to the substrate. Indices are on the axes of each space group's standard setting. Each crystal was relaxed beforehand in r²SCAN+rVV10 in VASP. The learned potential PET-MAD ranked its faces and endings, and with D3 chose the arrangement, and but for magnetic metals and some other magnets set the film's thinning and inner displacements and each slab's far face, which DFT holds as they are. r²SCAN+rVV10 in our DFT code (PAW, 480 eV, dipole correction) relaxed up to 6 Å on each side of the interface, and the same atoms of each slab alone, for up to three pairs of endings. The values are those of the pair with the highest work of separation less the cost of its two cuts, which is the potential's less what the bare slabs gain in DFT. Band edges are those of the unstrained bulk crystals in HSE06, plus any spin–orbit shift from r²SCAN in VASP, lined up by the atoms' potentials in each slab's middle, and followed to the interface along any field there.", "check_against_measurements": {"summary": "The valence offsets were compared with published measurements on 103 pairs, whatever face was measured, and the conduction offsets on 40, many of them derived from measured gaps. They were 0.91 and 0.93 eV off (root mean square). Half of the valence offsets were within 0.38 eV, but 19 missed by over 1 eV, and the worst by 3.9 eV. Sorted afterwards, those with a face that is said to be made neutral by a partly filled plane, or with a warning of a field, did no better than predicting no change, and those with a gap of over 6 eV were about 1.2 eV off. The work and the dipole are unchecked. About a fifth of the library was added after this comparison: most of its magnets, ordered alloys and semimetals, every crystal of over 24 atoms, and those with Pr, Nd or a noble gas.", "properties": {"valence offset": {"bar": "missed, with a mean error in a change of 0.92 eV, against a bar of 0.35 and 1.76 for predicting no change", "least_change_taken_as_resolved": "0.95 eV"}, "conduction offset": {"bar": "missed, with a mean error in a change of 0.70 eV, against a bar of 0.35 and 1.42 for predicting no change", "least_change_taken_as_resolved": "0.95 eV"}}}, "warnings": ["Nothing tests how far the two crystals would react in time, or whether this interface could be grown. Other faces, endings or oxygen contents can give very different values."], "caution": "Some of these results are doubtful; see the notes after them.", "substrate": {"formula": "SrMg2N2", "space_group": "P-3m1", "lattice_lengths_A": [3.603, 3.603, 6.334], "face": "(0001)", "cells_in_the_ending": 1, "outer_planes_before_relaxing": "Mg, N at 0.6 Å, Sr at 2.3 Å", "on_the_relaxed_bare_face": "each element's outermost atom lies at a depth of 0.0 Å for Mg, 0.6 Å for N and 2.3 Å for Sr", "hse06_gap_eV": 2.95, "r2scan_rvv10_gap_without_spin_orbit_coupling_eV": 2.42, "spin_orbit_coupling_included": true, "bare_ionisation_energy_eV": 3.93, "bare_electron_affinity_eV": 0.99}, "film": {"formula": "ZrS2", "space_group": "P-3m1", "lattice_lengths_A": [3.678, 3.678, 5.856], "face": "(0001)", "cells_in_the_ending": 1, "outer_planes_before_relaxing": "S, Zr at 1.4 Å, S at 2.9 Å", "on_the_relaxed_bare_face": "each element's outermost atom lies at a depth of 0.0 Å for S and 1.5 Å for Zr", "note": "The lattice lengths are the unstrained crystal's, and the bare levels the strained film's.", "hse06_gap_eV": 1.67, "r2scan_rvv10_gap_without_spin_orbit_coupling_eV": 1.17, "spin_orbit_coupling_included": true, "bare_ionisation_energy_eV": 6.78, "bare_electron_affinity_eV": 5.11}, "fit": "1 cell of ZrS₂(0001) on 1 of SrMg₂N₂(0001), with [2-1-10] along [11-20], in 11.2 Å² and 27 atoms; the film is strained by −2.0% and −2.0% in the plane and +2.5% along its normal", "values": {"valence_offset_eV": -0.78, "conduction_offset_eV": -2.06, "work_of_separation_J_per_m2": 0.88, "shortest_distance_across_A": 2.6, "interface_dipole_eV": 2.07, "alignment": "staggered (type II), with the lower conduction edge in ZrS₂ and the higher valence edge in SrMg₂N₂"}, "standard_errors": {}, "definitions": {"valence_offset_eV": "The film's valence edge less the substrate's.", "conduction_offset_eV": "The film's conduction edge less the substrate's.", "work_of_separation_J_per_m2": "The energy to part the interface into two relaxed slabs, with the film still strained.", "shortest_distance_across_A": "The shortest distance between an atom of the substrate and one of the film.", "interface_dipole_eV": "How far joining raises the film's levels against the substrate's, from where a common vacuum level puts them."}, "search": ["the learned potential PET-MAD, with D3's dispersion, relaxed 32 placings, and has a work of separation of 1.26 J/m² for this one", "SrMg₂N₂ ends, before relaxing and in one cell of its face, in Mg, N at 0.6 Å, Sr at 2.3 Å", "ZrS₂ ends, before relaxing and in one cell of its face, in S, Zr at 1.4 Å, S at 2.9 Å"], "other_endings": [], "bonding": "shortest distance across 2.60 Å (S–Mg, the film's atom first); contacts within 1.17 times their covalent radii and 0.7 Å of both atoms' shortest: S–Mg 8.9 per nm² at 2.60 Å", "structure": {"cell_A": [[3.603, 0.0, 0.0], [-1.801, 3.12, 0.0], [0.0, 0.0, 53.76]], "symbols": "Mg N Sr N Mg Mg N Sr N Mg Mg N Sr N Mg S Zr S S Zr S S Zr S S Zr S", "substrate_atoms": 15, "positions_from_the_learned_potential_A": [[1.8, 1.04, 6.5], [-0.0, 2.08, 7.09], [0.01, 0.01, 8.86], [1.8, 1.04, 10.65], [-0.0, 2.08, 11.2], [1.8, 1.04, 12.85], [-0.0, 2.08, 13.41], [0.0, 0.0, 15.19], [1.8, 1.04, 16.97], [-0.0, 2.08, 17.53], [1.8, 1.04, 19.22], [0.0, 2.08, 19.71], [-1.8, 3.12, 21.59], [1.81, 1.04, 23.22], [0.0, 2.08, 23.95], [1.82, 1.07, 47.26], [0.02, 0.02, 45.78], [0.02, 2.11, 44.31], [1.82, 1.07, 41.36], [0.02, 0.03, 39.89], [0.02, 2.11, 38.41], [1.82, 1.07, 35.36], [0.02, 0.03, 33.88], [0.02, 2.11, 32.41], [1.8, 1.07, 29.53], [0.0, 0.03, 28.08], [-0.0, 2.11, 26.56]], "relaxed_positions_A": [[1.8, 1.04, 6.5], [-0.0, 2.08, 7.09], [0.01, 0.01, 8.86], [1.8, 1.04, 10.65], [0.0, 2.08, 11.2], [1.8, 1.04, 12.85], [0.0, 2.08, 13.41], [0.0, 0.0, 15.19], [1.8, 1.04, 16.97], [0.0, 2.08, 17.53], [1.8, 1.04, 19.2], [0.0, 2.08, 19.73], [-1.8, 3.12, 21.57], [1.8, 1.04, 23.23], [0.0, 2.08, 23.95], [1.82, 1.06, 47.34], [0.02, 0.01, 45.86], [0.02, 2.1, 44.39], [1.82, 1.07, 41.44], [0.02, 0.03, 39.97], [0.02, 2.11, 38.49], [1.82, 1.07, 35.44], [0.02, 0.03, 33.96], [0.02, 2.11, 32.49], [1.82, 1.05, 29.54], [0.01, 0.02, 28.09], [0.01, 2.1, 26.56]], "largest_force_eV_per_A": 0.024}, "notes_on_the_results": {"warnings": ["The slab of SrMg₂N₂ carries a field, by which its levels are put 0.16 eV higher at the interface than in its middle. The values are less sure for that.", "The joined cell has next to no gap in r²SCAN, so the offsets depend on how the states there are filled."]}, "run_times": ["structure search with the learned potential PET-MAD and D3 (27 atoms): 71 s on 16 vCPUs (AMD EPYC).", "r²SCAN+rVV10 potentials and edges of a bulk crystal in our DFT code, 2 runs (3 to 5 atoms): 6 to 11 s each on 16 vCPUs (AMD EPYC, Intel Xeon).", "HSE06 band edges of a bulk crystal in our DFT code, 2 runs (3 to 5 atoms): 8 to 9 s each on 16 vCPUs (AMD EPYC, Intel Xeon).", "r²SCAN+rVV10 relaxation of a slab in our DFT code, 3 runs (12 to 27 atoms): 15 to 107 s each on 16 vCPUs (AMD EPYC, Intel Xeon).", "r²SCAN+rVV10 single point of a slab in our DFT code, 3 runs (12 to 27 atoms): 9 to 64 s each on 16 vCPUs (AMD EPYC, Intel Xeon)."]}